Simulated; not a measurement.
{"formula": "La4Ni2Sn5", "space_group": "C2/m", "property": "Bader charges", "method": {"name": "r²SCAN, with Bader's analysis of the density", "program": "our DFT code", "known_error": "In our tests on over 100 crystals, our DFT code's and VASP's mean charges of an element differed by 0.01 e in the median, and by about 0.3 e at most, in perchlorates, where our DFT code's match a calculation with all the electrons."}, "notes": ["Sites are numbered by element in the order of the structure's list, and are given only where an element's atoms differ by 0.05 e or more.", "A Bader charge is not an oxidation state: in a salt it's usually smaller, and in an alloy it also counts how the atoms share the space.", "Our own script averages the atoms' charges, and gives any maximum of the density on a bond between two like atoms of a non-metal or metalloid to those atoms.", "Electrons between the atoms, as in an electride, count as an atom's unless the density has a maximum there.", "The values leave out spin–orbit coupling."], "structure": {"cell": {"a": 14.509, "b": 4.628, "c": 11.142, "beta": 129.49}, "sites": [["La", "4i", 0.0615, 0, 0.7216], ["La", "4i", 0.3352, 0, 0.7185], ["Ni", "4i", 0.2276, 0, 0.1338], ["Sn", "2a", 0, 0, 0], ["Sn", "4i", 0.3469, 0, 0.0226], ["Sn", "4i", 0.3723, 0, 0.4398]], "relaxed_in": "r²SCAN", "starting_structure": "a guess, made by putting other elements into another crystal's structure, and relaxing or resizing it with learned potentials"}, "values": {"mean_charges_e": {"La": 1.36, "Ni": -0.6, "Sn": -0.84}, "charges_of_unlike_sites_e": {"Sn1": -0.69, "Sn2": -0.54, "Sn3": -1.23}, "mean_basin_volumes_Å3": {"La": 25.0, "Ni": 16.8, "Sn": 31.1}}, "ground_state": {"method": "r²SCAN", "program": "our DFT code", "energy_above_hull_meV_per_atom": 0, "magnetic_order": "none"}, "run_times": {"this_property": ["Our DFT code, r²SCAN single point with Bader charges (11 atoms, 375 k-points): 27 s on 16 vCPUs (AMD EPYC)."]}}